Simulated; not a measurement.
{"material": "P4₂/mnm IrO₂(101) on Pmc2₁ AlInN₂(110) [wurtzite (10-10)]", "family": "metals on semiconductors and insulators", "design": {"substrate": "AlInN2", "film": "IrO2", "fit": 1}, "method": "One abrupt interface between two stoichiometric slabs in vacuum, at 0 K, with the film strained to the substrate. Indices are on the axes of each space group's standard setting. Each crystal was relaxed beforehand in r²SCAN+rVV10 in VASP. The learned potential PET-MAD ranked its faces and endings, and with D3 chose the arrangement, and but for magnetic metals and some other magnets set the film's thinning and inner displacements and each slab's far face, which DFT holds as they are. r²SCAN+rVV10 in our DFT code (PAW, 480 eV, dipole correction) relaxed up to 6 Å on each side of the interface, and the same atoms of each slab alone, for up to three pairs of endings. The values are those of the pair with the highest work of separation less the cost of its two cuts, which is the potential's less what the bare slabs gain in DFT. Band edges are those of the unstrained bulk crystals in HSE06, plus any spin–orbit shift from r²SCAN in VASP, lined up by the atoms' potentials in each slab's middle, and followed to the interface along any field there.", "check_against_measurements": {"summary": "The barriers were compared with published measurements on 249 pairs, whatever face was measured and with a pair's two barriers related by its measured gap, and were 0.45 eV off for electrons and 0.53 for holes (root mean square), with the largest misses on wide gaps. Their differences between two substrates under one metal beat predicting none, though for electrons only narrowly without the gaps of over 5 eV, but those between two metals on one substrate didn't: they were 0.44 eV off against 0.38, though 70% of those measured at 0.2 eV or more had the right sign. The works were compared with those of 62 pairs, mostly from liquid drops on ceramics or glass and then raised by 28% (the median by which the solid metals' calculated surface energies exceed their liquids' measured surface tensions), and were 0.76 J/m² too high on average, most of all on nitrides, SiC and diamond, and their differences were worse than predicting none (1.04 against 0.54 J/m²). The dipole is unchecked. Where two metals' barriers were calculated to differ by 0.65 eV or more, the measured difference was typically a third of that, so a ranking of metals is the calculation's, and may not hold in real contacts. The 25 electron barriers that were calculated at 0.6 eV or less, with 1.5 eV or more for holes, were 0.5 eV too low on average. About a fifth of the library was added after this comparison: most of its magnets, ordered alloys and semimetals, every crystal of over 24 atoms, and those with Pr, Nd or a noble gas. Eleven electron barriers with those metals, seven of them Cr's, were then 0.77 eV off, or 0.43 without Cr on BN, which was 2.2 eV too low. Three more were stopped unfinished.", "properties": {"electron barrier": {"bar": "missed, with an error in a change of substrate of 0.63 eV, against a bar of 0.40 and 1.31 for predicting no change", "least_change_taken_as_resolved": "0.65 eV"}, "hole barrier": {"bar": "missed, with an error in a change of substrate of 0.80 eV, against a bar of 0.40 and 1.71 for predicting no change", "least_change_taken_as_resolved": "0.8 eV"}}, "failed": {"a barrier's change between two metals on one substrate": "an error of 0.44 eV, against a bar of 0.40 and 0.38 for predicting no change", "work of separation": "an error in a change of 1.04 J/m², against a bar of 0.45 and 0.54 for predicting no change"}}, "known_limit": "Against measurements of liquid metals on crystals with a gap, this method's works of separation did worse than predicting no change. They are those of ideal, clean faces, and can be many times the measured ones, above all on diamond, SiC and nitrides.", "warnings": ["AlInN₂ is a small ordered cell, which stands for a crystal whose mixed atoms are usually disordered. Its gap and band edges may differ from a random one's by a few tenths of an eV.", "Nothing tests how far the two crystals would react in time, or whether this interface could be grown. Other faces, endings or oxygen contents can give very different values."], "substrate": {"formula": "AlInN2", "space_group": "Pmc2_1", "lattice_lengths_A": [3.288, 5.762, 5.368], "face": "(110)", "cells_in_the_ending": 1, "outer_planes_before_relaxing": "AlInN₂, AlInN₂ at 1.0 Å, AlInN₂ at 2.9 Å", "on_the_relaxed_bare_face": "each element's outermost atom lies at a depth of 0.0 Å for N, 0.0 Å for In and 0.3 Å for Al", "hse06_gap_eV": 2.51, "r2scan_rvv10_gap_without_spin_orbit_coupling_eV": 1.75, "spin_orbit_coupling_included": true, "bare_ionisation_energy_eV": 6.1, "bare_electron_affinity_eV": 3.59}, "film": {"formula": "IrO2", "space_group": "P4_2/mnm", "lattice_lengths_A": [4.47, 4.47, 3.159], "face": "(101)", "cells_in_the_ending": 1, "outer_planes_before_relaxing": "O₂, Ir₂ at 0.8 Å, O₂ at 1.6 Å, O₂ at 2.6 Å", "on_the_relaxed_bare_face": "each element's outermost atom lies at a depth of 0.0 Å for O and 0.8 Å for Ir", "note": "The lattice lengths are the unstrained crystal's, and the bare levels the strained film's.", "bare_work_function_eV": 5.4}, "fit": "3 cells of IrO₂(101) on 2 of AlInN₂(110), with [10-1] along [001], in 71.2 Å² and 202 atoms; the film is strained by −1.1% and −1.9% in the plane and +1.2% along its normal", "values": {"electron_barrier_eV": 1.42, "hole_barrier_eV": 1.09, "work_of_separation_J_per_m2": 1.63, "shortest_distance_across_A": 1.82, "interface_dipole_eV": 0.39}, "standard_errors": {}, "definitions": {"electron_barrier_eV": "The substrate's conduction edge less the Fermi level.", "hole_barrier_eV": "The Fermi level less the substrate's valence edge.", "work_of_separation_J_per_m2": "The energy to part the interface into two relaxed slabs, with the film still strained.", "shortest_distance_across_A": "The shortest distance between an atom of the substrate and one of the film.", "interface_dipole_eV": "How far joining raises the film's levels against the substrate's, from where a common vacuum level puts them."}, "search": ["the learned potential PET-MAD, with D3's dispersion, relaxed 32 placings, and has a work of separation of 1.62 J/m² for this one", "AlInN₂ ends, before relaxing and in one cell of its face, in AlInN₂, AlInN₂ at 1.0 Å, AlInN₂ at 2.9 Å", "IrO₂ ends, before relaxing and in one cell of its face, in O₂, Ir₂ at 0.8 Å, O₂ at 1.6 Å, O₂ at 2.6 Å", "AlInN₂'s indices are on its ordered cell's axes, and its (110) is the (10-10) face of its parent wurtzite"], "other_endings": [], "bonding": "shortest distance across 1.82 Å (O–Al, the film's atom first); contacts within 1.17 times their covalent radii and 0.7 Å of both atoms' shortest: O–Al 2.8 per nm² at 1.82–2.13 Å, O–In 4.2 per nm² at 2.10–2.37 Å, Ir–N 2.8 per nm² at 2.17–2.19 Å, Ir–Al 1.4 per nm² at 2.63 Å, Ir–In 1.4 per nm² at 2.69 Å", "structure": {"cell_A": [[5.368, 0.0, 0.0], [0.0, 13.268, 0.0], [0.0, 0.0, 44.8]], "symbols": "N In Al N N Al In N N In Al N N Al In N N In Al N N Al In N N In Al N N Al In N N In Al N N Al In N N In Al N N Al In N N In Al N N Al In N N In Al N N Al In N N In Al N N Al In N N In Al N N Al In N N In Al N N Al In N N In Al N N Al In N N In Al N N Al In N N In Al N N Al In N O O Ir Ir O O O O Ir Ir O O O O Ir Ir O O O O Ir Ir O O O O Ir Ir O O O O Ir Ir O O O O Ir Ir O O O O Ir Ir O O O O Ir Ir O O O O Ir Ir O O O O Ir Ir O O O O Ir Ir O O O O Ir Ir O O O O Ir Ir O O O O Ir Ir O O", "substrate_atoms": 112, "positions_from_the_learned_potential_A": [[4.82, 4.43, 6.58], [2.78, 4.37, 6.6], [2.8, 0.99, 6.87], [4.52, 0.83, 6.56], [1.85, 6.12, 7.3], [5.33, 6.02, 7.37], [5.32, 2.57, 7.36], [2.12, 2.56, 7.54], [4.87, 6.08, 9.3], [2.69, 5.98, 9.36], [2.7, 2.61, 9.41], [4.57, 2.47, 9.42], [1.89, 1.12, 10.2], [5.37, 1.01, 10.28], [5.35, 4.24, 10.3], [2.16, 4.17, 10.37], [4.87, 1.07, 12.13], [2.69, 1.0, 12.17], [2.7, 4.24, 12.22], [4.57, 4.1, 12.29], [1.89, 2.76, 13.06], [0.01, 2.63, 13.13], [0.0, 5.87, 13.18], [2.19, 5.8, 13.22], [4.87, 2.69, 14.99], [2.69, 2.63, 15.03], [2.7, 5.87, 15.07], [4.57, 5.73, 15.15], [1.89, 4.39, 15.91], [0.01, 4.26, 15.99], [0.0, 0.86, 16.03], [2.19, 0.8, 16.07], [4.87, 4.32, 17.84], [2.69, 4.26, 17.88], [2.7, 0.86, 17.93], [4.57, 0.73, 18.0], [1.89, 6.02, 18.77], [0.01, 5.89, 18.84], [0.0, 2.49, 18.89], [2.19, 2.43, 18.93], [4.85, 5.97, 20.67], [2.67, 5.92, 20.77], [2.69, 2.53, 20.75], [4.56, 2.41, 20.83], [1.89, 1.05, 21.54], [0.02, 0.93, 21.63], [5.35, 4.17, 21.72], [2.14, 4.09, 21.76], [4.87, 1.05, 23.46], [2.76, 0.98, 23.5], [2.62, 4.12, 23.63], [4.48, 4.06, 23.64], [1.82, 2.61, 24.29], [0.0, 2.62, 24.48], [5.17, 5.76, 24.7], [1.96, 5.52, 24.78], [4.82, 11.07, 6.58], [2.78, 11.0, 6.6], [2.8, 7.62, 6.87], [4.52, 7.46, 6.56], [1.85, 12.76, 7.3], [5.33, 12.66, 7.37], [5.32, 9.2, 7.36], [2.12, 9.2, 7.54], [4.87, 12.71, 9.3], [2.69, 12.61, 9.36], [2.7, 9.25, 9.41], [4.57, 9.11, 9.42], [1.89, 7.75, 10.2], [5.37, 7.64, 10.28], [5.35, 10.87, 10.3], [2.16, 10.8, 10.37], [4.87, 7.7, 12.13], [2.69, 7.63, 12.17], [2.7, 10.87, 12.22], [4.57, 10.74, 12.29], [1.89, 9.4, 13.06], [0.01, 9.26, 13.13], [0.0, 12.5, 13.18], [2.19, 12.43, 13.22], [4.87, 9.33, 14.99], [2.69, 9.26, 15.03], [2.7, 12.5, 15.07], [4.57, 12.37, 15.15], [1.89, 11.03, 15.91], [0.01, 10.89, 15.99], [0.0, 7.5, 16.03], [2.19, 7.43, 16.07], [4.87, 10.96, 17.84], [2.69, 10.89, 17.88], [2.7, 7.5, 17.93], [4.57, 7.36, 18.0], [1.89, 12.66, 18.77], [0.01, 12.52, 18.84], [0.0, 9.13, 18.89], [2.19, 9.06, 18.93], [4.86, 12.58, 20.71], [2.66, 12.49, 20.77], [2.69, 9.07, 20.81], [4.58, 8.98, 20.85], [1.88, 7.63, 21.76], [5.36, 7.49, 21.7], [0.0, 10.74, 21.73], [2.18, 10.62, 21.75], [4.76, 7.56, 23.49], [2.6, 7.49, 23.88], [2.7, 10.72, 23.62], [4.56, 10.6, 23.8], [1.84, 9.45, 24.67], [0.03, 9.06, 24.44], [0.08, 12.47, 24.28], [2.15, 12.38, 24.06], [2.59, 10.57, 38.24], [5.27, 10.03, 38.24], [3.74, 9.3, 37.41], [1.06, 11.29, 37.41], [4.81, 12.26, 36.61], [2.12, 12.76, 36.62], [0.82, 10.59, 35.59], [3.5, 10.0, 35.59], [1.89, 9.17, 34.82], [4.57, 11.42, 34.82], [2.97, 12.24, 33.98], [0.29, 12.78, 33.99], [4.36, 10.55, 33.01], [1.67, 10.05, 33.01], [0.09, 9.19, 32.19], [2.78, 11.4, 32.19], [1.17, 12.23, 31.37], [3.86, 12.79, 31.38], [2.58, 10.57, 30.38], [5.26, 10.01, 30.38], [3.65, 9.17, 29.57], [0.98, 11.37, 29.56], [4.73, 12.2, 28.84], [2.02, 12.84, 28.85], [0.79, 10.58, 27.7], [3.46, 9.93, 27.72], [1.87, 9.14, 26.81], [4.44, 11.44, 27.05], [2.84, 12.15, 26.34], [0.13, 12.92, 26.32], [2.59, 1.73, 38.24], [5.27, 1.19, 38.24], [3.74, 0.46, 37.41], [1.06, 2.44, 37.41], [4.81, 3.41, 36.61], [2.12, 3.92, 36.62], [0.82, 1.75, 35.59], [3.5, 1.16, 35.59], [1.89, 0.33, 34.82], [4.57, 2.58, 34.82], [2.97, 3.39, 33.98], [0.29, 3.93, 33.99], [4.36, 1.7, 33.01], [1.67, 1.2, 33.01], [0.09, 0.35, 32.19], [2.78, 2.56, 32.19], [1.19, 3.41, 31.37], [3.85, 3.96, 31.38], [2.59, 1.75, 30.38], [5.27, 1.19, 30.4], [3.67, 0.37, 29.58], [0.98, 2.59, 29.58], [4.75, 3.4, 28.89], [2.06, 3.96, 28.73], [0.74, 1.76, 27.77], [3.45, 1.16, 27.76], [1.82, 0.31, 27.06], [4.5, 2.53, 26.89], [3.0, 3.36, 26.15], [0.29, 3.89, 26.08], [2.59, 6.15, 38.24], [5.27, 5.61, 38.24], [3.74, 4.88, 37.41], [1.06, 6.87, 37.41], [4.81, 7.83, 36.61], [2.12, 8.34, 36.62], [0.82, 6.17, 35.59], [3.5, 5.58, 35.59], [1.89, 4.75, 34.82], [4.57, 7.0, 34.82], [2.97, 7.82, 33.98], [0.29, 8.36, 33.99], [4.36, 6.13, 33.01], [1.67, 5.62, 33.01], [0.09, 4.77, 32.19], [2.78, 6.98, 32.19], [1.18, 7.82, 31.37], [3.85, 8.37, 31.38], [2.58, 6.16, 30.37], [5.26, 5.61, 30.39], [3.66, 4.78, 29.57], [0.99, 6.99, 29.56], [4.75, 7.8, 28.85], [2.03, 8.39, 28.75], [0.82, 6.16, 27.69], [3.49, 5.55, 27.72], [1.92, 4.74, 26.83], [4.51, 6.96, 26.95], [2.98, 7.74, 26.17], [0.12, 8.48, 26.15]], "relaxed_positions_A": [[4.82, 4.43, 6.58], [2.78, 4.37, 6.6], [2.8, 0.99, 6.87], [4.52, 0.83, 6.56], [1.85, 6.12, 7.3], [5.33, 6.02, 7.37], [5.32, 2.57, 7.36], [2.12, 2.56, 7.54], [4.87, 6.08, 9.3], [2.69, 5.98, 9.36], [2.7, 2.61, 9.41], [4.57, 2.47, 9.42], [1.89, 1.12, 10.2], [5.37, 1.01, 10.28], [5.35, 4.24, 10.3], [2.16, 4.17, 10.37], [4.87, 1.07, 12.13], [2.69, 1.0, 12.17], [2.7, 4.24, 12.22], [4.57, 4.1, 12.29], [1.89, 2.76, 13.06], [0.01, 2.63, 13.13], [0.0, 5.87, 13.18], [2.19, 5.8, 13.22], [4.87, 2.69, 14.99], [2.69, 2.63, 15.03], [2.7, 5.87, 15.07], [4.57, 5.73, 15.15], [1.89, 4.39, 15.91], [0.01, 4.26, 15.99], [0.0, 0.86, 16.03], [2.19, 0.8, 16.07], [4.87, 4.32, 17.84], [2.69, 4.26, 17.88], [2.7, 0.86, 17.93], [4.57, 0.73, 18.0], [1.89, 6.02, 18.77], [0.01, 5.89, 18.84], [0.0, 2.49, 18.89], [2.19, 2.43, 18.93], [4.85, 5.97, 20.68], [2.67, 5.92, 20.77], [2.68, 2.54, 20.75], [4.55, 2.4, 20.83], [1.87, 1.06, 21.54], [0.01, 0.93, 21.63], [5.35, 4.16, 21.72], [2.14, 4.09, 21.76], [4.84, 1.07, 23.46], [2.72, 1.0, 23.52], [2.61, 4.12, 23.63], [4.47, 4.05, 23.65], [1.8, 2.63, 24.33], [0.0, 2.62, 24.45], [5.21, 5.76, 24.66], [2.0, 5.54, 24.79], [4.82, 11.07, 6.58], [2.78, 11.0, 6.6], [2.8, 7.62, 6.87], [4.52, 7.46, 6.56], [1.85, 12.76, 7.3], [5.33, 12.66, 7.37], [5.32, 9.2, 7.36], [2.12, 9.2, 7.54], [4.87, 12.71, 9.3], [2.69, 12.61, 9.36], [2.7, 9.25, 9.41], [4.57, 9.11, 9.42], [1.89, 7.75, 10.2], [5.37, 7.64, 10.28], [5.35, 10.87, 10.3], [2.16, 10.8, 10.37], [4.87, 7.7, 12.13], [2.69, 7.63, 12.17], [2.7, 10.87, 12.22], [4.57, 10.74, 12.29], [1.89, 9.4, 13.06], [0.01, 9.26, 13.13], [0.0, 12.5, 13.18], [2.19, 12.43, 13.22], [4.87, 9.33, 14.99], [2.69, 9.26, 15.03], [2.7, 12.5, 15.07], [4.57, 12.37, 15.15], [1.89, 11.03, 15.91], [0.01, 10.89, 15.99], [0.0, 7.5, 16.03], [2.19, 7.43, 16.07], [4.87, 10.96, 17.84], [2.69, 10.89, 17.88], [2.7, 7.5, 17.93], [4.57, 7.36, 18.0], [1.89, 12.66, 18.77], [0.01, 12.52, 18.84], [0.0, 9.13, 18.89], [2.19, 9.06, 18.93], [4.85, 12.58, 20.72], [2.66, 12.5, 20.78], [2.69, 9.06, 20.8], [4.58, 8.98, 20.86], [1.89, 7.64, 21.77], [5.37, 7.5, 21.71], [0.01, 10.74, 21.75], [2.18, 10.61, 21.75], [4.79, 7.57, 23.51], [2.62, 7.51, 23.88], [2.69, 10.73, 23.62], [4.55, 10.6, 23.83], [1.85, 9.45, 24.68], [0.04, 9.07, 24.47], [0.04, 12.49, 24.29], [2.08, 12.38, 23.97], [2.62, 10.58, 38.25], [5.3, 10.04, 38.24], [3.77, 9.32, 37.42], [1.08, 11.3, 37.42], [4.84, 12.27, 36.62], [2.15, 12.77, 36.62], [0.85, 10.6, 35.6], [3.53, 10.01, 35.59], [1.92, 9.19, 34.82], [4.6, 11.43, 34.82], [3.0, 12.25, 33.99], [0.32, 12.79, 33.99], [4.39, 10.56, 33.02], [1.7, 10.06, 33.02], [0.12, 9.21, 32.2], [2.81, 11.42, 32.2], [1.21, 12.24, 31.37], [3.9, 12.8, 31.39], [2.62, 10.58, 30.4], [5.29, 10.02, 30.4], [3.69, 9.18, 29.56], [1.03, 11.38, 29.57], [4.77, 12.19, 28.84], [2.08, 12.84, 28.84], [0.83, 10.58, 27.71], [3.49, 9.97, 27.73], [1.91, 9.13, 26.83], [4.51, 11.44, 27.04], [3.0, 12.26, 26.31], [0.25, 12.88, 26.34], [2.62, 1.74, 38.25], [5.3, 1.2, 38.24], [3.77, 0.47, 37.42], [1.08, 2.46, 37.42], [4.84, 3.42, 36.62], [2.15, 3.93, 36.62], [0.85, 1.76, 35.6], [3.53, 1.17, 35.59], [1.92, 0.34, 34.82], [4.6, 2.59, 34.82], [3.0, 3.41, 33.99], [0.32, 3.94, 33.99], [4.39, 1.71, 33.02], [1.7, 1.21, 33.02], [0.12, 0.36, 32.2], [2.81, 2.57, 32.2], [1.22, 3.42, 31.38], [3.88, 3.97, 31.39], [2.63, 1.76, 30.4], [5.31, 1.19, 30.41], [3.71, 0.37, 29.59], [1.03, 2.59, 29.59], [4.79, 3.39, 28.89], [2.09, 3.97, 28.75], [0.8, 1.78, 27.79], [3.5, 1.2, 27.79], [1.89, 0.33, 27.04], [4.54, 2.6, 26.94], [3.03, 3.37, 26.21], [0.32, 3.93, 26.1], [2.62, 6.16, 38.25], [5.3, 5.62, 38.24], [3.77, 4.89, 37.42], [1.08, 6.88, 37.42], [4.84, 7.85, 36.62], [2.15, 8.35, 36.62], [0.85, 6.18, 35.6], [3.53, 5.59, 35.59], [1.92, 4.76, 34.82], [4.6, 7.01, 34.82], [3.0, 7.83, 33.99], [0.32, 8.37, 33.99], [4.39, 6.14, 33.02], [1.7, 5.63, 33.02], [0.12, 4.78, 32.2], [2.81, 6.99, 32.2], [1.21, 7.83, 31.38], [3.89, 8.38, 31.38], [2.62, 6.17, 30.39], [5.3, 5.61, 30.4], [3.7, 4.78, 29.57], [1.04, 6.99, 29.58], [4.81, 7.82, 28.86], [2.1, 8.38, 28.76], [0.85, 6.18, 27.73], [3.53, 5.56, 27.75], [1.94, 4.77, 26.84], [4.56, 6.96, 26.97], [3.06, 7.78, 26.16], [0.19, 8.44, 26.17]], "largest_force_eV_per_A": 0.058}, "run_times": ["structure search with the learned potential PET-MAD and D3 (202 atoms): 319 s on 16 vCPUs (Intel Xeon).", "r²SCAN+rVV10 potentials and edges of a bulk crystal in our DFT code (8 atoms): 5 s on 16 vCPUs (AMD EPYC).", "HSE06 band edges of a bulk crystal in our DFT code (8 atoms): 9 s on 16 vCPUs (AMD EPYC).", "r²SCAN+rVV10 relaxation of a slab in our DFT code, 3 runs (90 to 202 atoms): 84 to 2,212 s each on 16 vCPUs (AMD EPYC, Intel Xeon).", "r²SCAN+rVV10 single point of a slab in our DFT code (202 atoms): 330 s on 60 vCPUs (AMD EPYC).", "r²SCAN+rVV10 single point of a slab in our DFT code, 2 runs (90 to 112 atoms): 95 to 147 s each on 16 vCPUs (AMD EPYC)."]}